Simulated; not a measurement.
{"series": "Mo at the Σ7 (21-30)[0001] symmetric tilt boundary of hcp metals", "what_changes": "the host", "about": "These values are gathered from the members' own records, and the series may have further members that aren't given here. A pair of members is compared in the methods that have both. The methods disagree on it if two put it in opposite orders, each by more than any stated margin, and it's otherwise too close to tell if one is within that margin. Signs are counted likewise. A percentage is null where the mean size is within the margin. Agreement between methods doesn't show that they're right.", "quantities": [{"quantity": "segregation energy, in eV: the guest's lowest form at the boundary less its lowest in the bulk, so negative where it's bound", "methods_and_checks": [{"for": ["Co"], "about": "In our tests on 14 cases in metals, twice the area moved the lowest segregation energy by 0.04 eV on average (6% of the mean size, and at most 0.20 eV), and the change in the work of separation by 0.05 eV on average (5% of the mean size, and at most 0.39 eV). Harder searches on other potentials found a form over 0.05 eV lower, in the bulk or at the boundary, in none of 40 random cases, and on the faces in 1 of 40. This sort missed its lab check, of segregation energies in metals. Differences between guests' enthalpies in one metal were off by 0.43 eV, or 139% of their measured size. The median of three of our higher-energy boundaries stood for a polycrystal. Ours is the lowest site's energy at 0 K, while a measurement is made hot, and averages over many sites."}, {"for": ["Ru"], "about": "r²SCAN relaxations, from a learned potential's search, with the other methods as single points on those structures, scaled to their own lattices. They're at 0 K, with one guest in a small periodic cell. In our tests on 14 cases in metals, twice the area moved the lowest segregation energy by 0.04 eV on average (6% of the mean size, and at most 0.20 eV), and the change in the work of separation by 0.05 eV on average (5% of the mean size, and at most 0.39 eV). Harder searches on other potentials found a form over 0.05 eV lower, in the bulk or at the boundary, in none of 40 random cases, and on the faces in 1 of 40. This sort missed its lab check, of segregation energies in metals. Differences between guests' enthalpies in one metal were off by 0.43 eV, or 139% of their measured size. The median of three of our higher-energy boundaries stood for a polycrystal. Ours is the lowest site's energy at 0 K, while a measurement is made hot, and averages over many sites."}], "members": [{"member": "Co"}, {"member": "Ru", "r²SCAN": -0.41, "PBEsol": -0.47, "RPBE": -0.36}]}, {"quantity": "change in the ideal work of separation, in eV for each guest, when the boundary is parted into two free faces, with the guest in its lowest form on or just under either face", "methods_and_checks": [{"for": ["Co"], "about": "In our tests on 14 cases in metals, twice the area moved the lowest segregation energy by 0.04 eV on average (6% of the mean size, and at most 0.20 eV), and the change in the work of separation by 0.05 eV on average (5% of the mean size, and at most 0.39 eV). Harder searches on other potentials found a form over 0.05 eV lower, in the bulk or at the boundary, in none of 40 random cases, and on the faces in 1 of 40. This sort passed its lab check, of the sign of a guest's effect on cohesion in metals. Most of those measurements are loose, and the size of the change is unchecked."}, {"for": ["Ru"], "about": "r²SCAN relaxations, from a learned potential's search, with the other methods as single points on those structures, scaled to their own lattices. They're at 0 K, with one guest in a small periodic cell. In our tests on 14 cases in metals, twice the area moved the lowest segregation energy by 0.04 eV on average (6% of the mean size, and at most 0.20 eV), and the change in the work of separation by 0.05 eV on average (5% of the mean size, and at most 0.39 eV). Harder searches on other potentials found a form over 0.05 eV lower, in the bulk or at the boundary, in none of 40 random cases, and on the faces in 1 of 40. This sort passed its lab check, of the sign of a guest's effect on cohesion in metals. Most of those measurements are loose, and the size of the change is unchecked."}], "members": [{"member": "Co"}, {"member": "Ru", "note": "In r²SCAN, PBEsol and RPBE, on the faces, the cell without the guest is magnetic, which may be an artefact.", "r²SCAN": 0.1, "PBEsol": 0.03, "RPBE": 0.02}]}]}